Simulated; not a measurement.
{"formula": "Bi3ScTi3O12", "space_group": "Pc", "property": "effective masses", "method": {"name": "r²SCAN without spin–orbit coupling or phonons, as the bare bands' conductivity masses, averaged over each edge's carriers at 300 K", "program": "The DFT code and BoltzTraP2 26.3.1"}, "notes": ["A carrier's mass is the harmonic mean over directions.", "The distance to the next band is the least at one k-point, among the states within 0.1 eV of the edge.", "Spin–orbit coupling on its heavy atoms can change the masses markedly.", "Values are capped at 50 mₑ. A heavier mass is only rough, and the interpolation's noise can make it far too light.", "Coordinates of k are in the reciprocal axes of the conventional cell."], "caution": "Some of these results are doubtful; see the notes after them.", "values": {"electron_mass_mₑ": 2.9, "electron_masses_by_direction_mₑ": {"along c": 1.4, "along b": 3.2, "normal to the bc plane": "over 50"}, "electron_density_of_states_mass_mₑ": 2.9, "effective_density_of_conduction_states_at_300_K_per_cm3": 1.2e+20, "conduction_bottom_at": "zone-boundary point k = (0.5, 0, 0)", "distance_to_the_next_conduction_band_eV": 0.11, "hole_mass_mₑ": 6.1, "hole_masses_by_direction_mₑ": {"along b": 3.1, "along c": 6.3, "normal to the bc plane": "over 50"}, "hole_density_of_states_mass_mₑ": 7.1, "effective_density_of_valence_states_at_300_K_per_cm3": 4.8e+20, "valence_top_at": "near k = (0.5, 0.2, 0)", "distance_to_the_next_valence_band_eV": 0.09}, "structure": {"cell": {"a": 16.741, "b": 5.274, "c": 5.402, "beta": 98.08}, "sites": [["Bi", "2a", 0, 0.2319, 0], ["Bi", "2a", 0.1568, 0.2664, 0.5641], ["Bi", "2a", 0.4557, 0.252, 0.7017], ["Sc", "2a", 0.7243, 0.2527, 0.8645], ["Ti", "2a", 0.3254, 0.2511, 0.0946], ["Ti", "2a", 0.5934, 0.2506, 0.224], ["Ti", "2a", 0.8322, 0.257, 0.3633], ["O", "2a", 0.0785, 0.0067, 0.765], ["O", "2a", 0.0809, 0.4937, 0.2697], ["O", "2a", 0.2207, 0.2968, 0.0505], ["O", "2a", 0.3409, 0.0486, 0.7925], ["O", "2a", 0.363, 0.4681, 0.3797], ["O", "2a", 0.4785, 0.1642, 0.1183], ["O", "2a", 0.5678, 0.4573, 0.4683], ["O", "2a", 0.62, 0.0557, 0.8953], ["O", "2a", 0.7046, 0.3754, 0.2333], ["O", "2a", 0.788, 0.0472, 0.6144], ["O", "2a", 0.835, 0.4324, 0.0331], ["O", "2a", 0.9361, 0.1754, 0.4073]], "relaxed_in": "r²SCAN", "starting_structure": "a guess, made by putting other elements into another crystal's structure, and relaxing or resizing it with learned potentials"}, "ground_state": {"method": "r²SCAN", "program": "dft", "energy_above_hull_meV_per_atom": 8, "magnetic_order": "none"}, "notes_on_the_results": {"notes": ["Electrons, whose edge lies at the zone-boundary point k = (0.5, 0, 0): 1.38 mₑ along c, 3.17 along b and 5300 normal to the bc plane, with a harmonic mean of 2.89. Their density-of-states mass, with all bands and valleys, is 2.89 mₑ. At the edge's own wavevector, the next band lies 0.11 eV higher. Among the states within 0.1 eV of the edge, that vertical distance is no smaller.", "Holes, whose edge lies at a point near k = (0.5, 0.2, 0): 3.12 mₑ along b, 6.29 along c and 100 normal to the bc plane, with a harmonic mean of 6.13. Their density-of-states mass, with all bands and valleys, is 7.12 mₑ. At the edge's own wavevector, the next band lies 0.48 eV lower. Among the states within 0.1 eV of the edge, that vertical distance falls to about 0.09 eV.", "HSE06 puts the valence top near k = (0.5, 0.5, −0.4), so the holes' masses may differ from these.", "The remaining notes are on the crystal's structure and ground state.", "Without spin–orbit coupling, a wide gap in r²SCAN of an oxide of Bi is typically within about 10% of the measured edge of absorption."], "on_the_method": {"known_error": "We have no test on bands as narrow as its holes', whose masses depend strongly on the functional, and whose real carriers often hop as small polarons."}}, "run_times": {"this_property": ["r²SCAN single point with band energies, 5 runs (38 atoms, 24 k-points): from 32 s (bands at 42 k-points) to 3.5 min (bands at 320 k-points) on 16 vCPUs (AMD EPYC), summing to 12 min.", "r²SCAN single point with band energies (38 atoms, 24 k-points, bands at 1 k-point): 43 s on 4 vCPUs (AMD EPYC).", "BoltzTraP2, band interpolation and Boltzmann transport (38 atoms, 7 bands, 530 irreducible k-points): 4 s on 4 vCPUs (Intel Xeon).", "Together these used 3.2 vCPU-hours."]}}